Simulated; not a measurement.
{"series": "Ordered monolayers: R = octadecyl; bare RuO₂(110); 3.40 molecules per nm²", "what_changes": "the head", "about": "These values are gathered from the members' own records, and the series may have further members that aren't given here. A pair of members is compared in the methods that have both. The methods disagree on it if two put it in opposite orders, each by more than any stated margin, and it's otherwise too close to tell if one is within that margin. Signs are counted likewise. A percentage is null where the mean size is within the margin. Agreement between methods doesn't show that they're right.", "quantities": [{"quantity": "the energy of the equation, per molecule, in eV", "methods_and_checks": ["Plane-wave PAW DFT in VASP 6.6.1, at 0 K with no vibrations. rev-vdW-DF2 relaxed the structures, and r²SCAN+rVV10, optB88-vdW and BEEF-vdW are single points on those. These calculations missed our marks against measured monolayers, as their changes of work function are off by 69 to 87%, mostly too negative, and their energies are unchecked. A second, harder search of 55 random layers found a packing over 0.1 eV lower for 3 of them, by up to 0.3 eV (16%). It moved their changes of work function, which depend strongly on the packing, by about 0.14 eV (12%) on average, and by up to 1.6 eV."], "members": [{"member": "R–COOH → RCOO* + H*", "note": "A run with spin in rev-vdW-DF2, on the relaxations' k-points, kept 1.9 μB a cell, which the values leave out.", "rev-vdW-DF2": -3.79, "r²SCAN+rVV10": -3.99, "optB88-vdW": -4.51, "BEEF-vdW": -3.12}, {"member": "R–NH₂ → RNH₂*", "note": "A run with spin in rev-vdW-DF2, on the relaxations' k-points, kept 1.6 μB a cell, which the values leave out.", "rev-vdW-DF2": -3.35, "r²SCAN+rVV10": -3.51, "optB88-vdW": -4.04, "BEEF-vdW": -2.5}, {"member": "R–OH → RO* + H*", "note": "A run with spin in rev-vdW-DF2, on the relaxations' k-points, kept 1.0 μB a cell, which the values leave out.", "rev-vdW-DF2": -3.07, "r²SCAN+rVV10": -3.26, "optB88-vdW": -3.76, "BEEF-vdW": -2.26}, {"member": "R–PO(OH)₂ → RPO₃H* + H*", "note": "A proton has passed between the cell's heads, which hold 0 and 2 acidic H, so the equation gives only their average form. A run with spin in rev-vdW-DF2, on the relaxations' k-points, kept 1.3 μB a cell, which the values leave out.", "rev-vdW-DF2": -4.43, "r²SCAN+rVV10": -4.72, "optB88-vdW": -5.19, "BEEF-vdW": -3.5}, {"member": "R–SH → RS* + H*", "note": "A run with spin in rev-vdW-DF2, on the relaxations' k-points, kept 1.8 μB a cell, which the values leave out.", "rev-vdW-DF2": -3.48, "r²SCAN+rVV10": -3.67, "optB88-vdW": -4.13, "BEEF-vdW": -2.76}, {"member": "R–SO₃H → RSO₃* + H*", "note": "A run with spin in rev-vdW-DF2, on the relaxations' k-points, kept 0.8 μB a cell, which the values leave out.", "rev-vdW-DF2": -3.99, "r²SCAN+rVV10": -4.27, "optB88-vdW": -4.76, "BEEF-vdW": -3.2}], "agreement": {"margin": 0.1, "all methods": {"on_each_member's_sign": {"agree": 6, "disagree": 0}, "on_each_pair's_order": {"agree": 13, "disagree": 0, "too_close_to_tell": 2}}, "r²SCAN+rVV10 against rev-vdW-DF2": {"on_each_member's_sign": {"agree": 6, "disagree": 0}, "on_each_pair's_order": {"agree": 15, "disagree": 0}, "mean_difference": -0.218, "mean_absolute_difference_as_percent_of_the_mean_size": 5.9, "mean_absolute_difference_in_changes_between_members_as_percent_of_their_mean_size": 10.3}, "optB88-vdW against rev-vdW-DF2": {"on_each_member's_sign": {"agree": 6, "disagree": 0}, "on_each_pair's_order": {"agree": 14, "disagree": 0, "too_close_to_tell": 1}, "mean_difference": -0.713, "mean_absolute_difference_as_percent_of_the_mean_size": 19.4, "mean_absolute_difference_in_changes_between_members_as_percent_of_their_mean_size": 9.3}, "BEEF-vdW against rev-vdW-DF2": {"on_each_member's_sign": {"agree": 6, "disagree": 0}, "on_each_pair's_order": {"agree": 14, "disagree": 0, "too_close_to_tell": 1}, "mean_difference": 0.795, "mean_absolute_difference_as_percent_of_the_mean_size": 21.6, "mean_absolute_difference_in_changes_between_members_as_percent_of_their_mean_size": 18.9}}}, {"quantity": "the change of work function, in eV", "methods_and_checks": ["Plane-wave PAW DFT in VASP 6.6.1, at 0 K with no vibrations. rev-vdW-DF2 relaxed the structures, and r²SCAN+rVV10, optB88-vdW and BEEF-vdW are single points on those. These calculations missed our marks against measured monolayers, as their changes of work function are off by 69 to 87%, mostly too negative, and their energies are unchecked. A second, harder search of 55 random layers found a packing over 0.1 eV lower for 3 of them, by up to 0.3 eV (16%). It moved their changes of work function, which depend strongly on the packing, by about 0.14 eV (12%) on average, and by up to 1.6 eV."], "members": [{"member": "R–COOH → RCOO* + H*", "note": "A run with spin in rev-vdW-DF2, on the relaxations' k-points, kept 1.9 μB a cell, which the values leave out.", "rev-vdW-DF2": -0.87, "r²SCAN+rVV10": -0.77, "optB88-vdW": -0.84, "BEEF-vdW": -0.74}, {"member": "R–NH₂ → RNH₂*", "note": "A run with spin in rev-vdW-DF2, on the relaxations' k-points, kept 1.6 μB a cell, which the values leave out.", "rev-vdW-DF2": -1.92, "r²SCAN+rVV10": -1.87, "optB88-vdW": -1.91, "BEEF-vdW": -1.87}, {"member": "R–OH → RO* + H*", "note": "A run with spin in rev-vdW-DF2, on the relaxations' k-points, kept 1.0 μB a cell, which the values leave out.", "rev-vdW-DF2": -0.71, "r²SCAN+rVV10": -0.6, "optB88-vdW": -0.68, "BEEF-vdW": -0.61}, {"member": "R–PO(OH)₂ → RPO₃H* + H*", "note": "A proton has passed between the cell's heads, which hold 0 and 2 acidic H, so the equation gives only their average form. A run with spin in rev-vdW-DF2, on the relaxations' k-points, kept 1.3 μB a cell, which the values leave out.", "rev-vdW-DF2": -0.55, "r²SCAN+rVV10": -0.41, "optB88-vdW": -0.53, "BEEF-vdW": -0.44}, {"member": "R–SH → RS* + H*", "note": "A run with spin in rev-vdW-DF2, on the relaxations' k-points, kept 1.8 μB a cell, which the values leave out.", "rev-vdW-DF2": -0.94, "r²SCAN+rVV10": -0.87, "optB88-vdW": -0.93, "BEEF-vdW": -0.86}, {"member": "R–SO₃H → RSO₃* + H*", "note": "A run with spin in rev-vdW-DF2, on the relaxations' k-points, kept 0.8 μB a cell, which the values leave out.", "rev-vdW-DF2": -0.21, "r²SCAN+rVV10": -0.06, "optB88-vdW": -0.18, "BEEF-vdW": -0.07}], "agreement": {"margin": 0.3, "all methods": {"on_each_member's_sign": {"agree": 5, "disagree": 0, "too_close_to_tell": 1}, "on_each_pair's_order": {"agree": 10, "disagree": 0, "too_close_to_tell": 5}}, "r²SCAN+rVV10 against rev-vdW-DF2": {"on_each_member's_sign": {"agree": 5, "disagree": 0, "too_close_to_tell": 1}, "on_each_pair's_order": {"agree": 11, "disagree": 0, "too_close_to_tell": 4}, "mean_difference": 0.103, "mean_absolute_difference_as_percent_of_the_mean_size": 11.9, "mean_absolute_difference_in_changes_between_members_as_percent_of_their_mean_size": 7.3}, "optB88-vdW against rev-vdW-DF2": {"on_each_member's_sign": {"agree": 5, "disagree": 0, "too_close_to_tell": 1}, "on_each_pair's_order": {"agree": 11, "disagree": 0, "too_close_to_tell": 4}, "mean_difference": 0.0217, "mean_absolute_difference_as_percent_of_the_mean_size": 2.5, "mean_absolute_difference_in_changes_between_members_as_percent_of_their_mean_size": 1.7}, "BEEF-vdW against rev-vdW-DF2": {"on_each_member's_sign": {"agree": 5, "disagree": 0, "too_close_to_tell": 1}, "on_each_pair's_order": {"agree": 10, "disagree": 0, "too_close_to_tell": 5}, "mean_difference": 0.102, "mean_absolute_difference_as_percent_of_the_mean_size": 11.7, "mean_absolute_difference_in_changes_between_members_as_percent_of_their_mean_size": 6.2}}}]}